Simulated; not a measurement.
{"material": "Pm-3m CsPbBr₃(100) on Fdd2 Ba₃P₄(010)", "family": "junctions of semiconductors and insulators", "design": {"substrate": "Ba3P4", "film": "CsPbBr3 Pm-3m", "fit": 1}, "method": "One abrupt interface between two stoichiometric slabs in vacuum, at 0 K, with the film strained to the substrate. Indices are on the axes of each space group's standard setting. Each crystal was relaxed beforehand in r²SCAN+rVV10 in VASP. The learned potential PET-MAD ranked its faces and endings, and with D3 chose the arrangement, and but for magnetic metals and some other magnets set the film's thinning and inner displacements and each slab's far face, which DFT holds as they are. r²SCAN+rVV10 in our DFT code (PAW, 480 eV, dipole correction) relaxed up to 6 Å on each side of the interface, and the same atoms of each slab alone, for up to three pairs of endings. The values are those of the pair with the highest work of separation less the cost of its two cuts, which is the potential's less what the bare slabs gain in DFT. Band edges are those of the unstrained bulk crystals in HSE06, plus any spin–orbit shift, lined up by the atoms' potentials in each slab's middle, and followed to the interface along any field there. The spin–orbit shifts of CsPbBr₃ are HSE06's own, on that build. They're how far the whole zone's edges move, against the mean potential, when the coupling is turned on. The spin–orbit shifts of Ba₃P₄ are from r²SCAN in VASP.", "check_against_measurements": {"summary": "The valence offsets were compared with published measurements on 103 pairs, whatever face was measured, and the conduction offsets on 40, many of them derived from measured gaps. They were 0.91 and 0.93 eV off (root mean square). Half of the valence offsets were within 0.38 eV, but 19 missed by over 1 eV, and the worst by 3.9 eV. Sorted afterwards, those with a face that is said to be made neutral by a partly filled plane, or with a warning of a field, did no better than predicting no change, and those with a gap of over 6 eV were about 1.2 eV off. The work and the dipole are unchecked. About a fifth of the library was added after this comparison: most of its magnets, ordered alloys and semimetals, every crystal of over 24 atoms, and those with Pr, Nd or a noble gas.", "properties": {"valence offset": {"bar": "missed, with a mean error in a change of 0.92 eV, against a bar of 0.35 and 1.76 for predicting no change", "least_change_taken_as_resolved": "0.95 eV"}, "conduction offset": {"bar": "missed, with a mean error in a change of 0.70 eV, against a bar of 0.35 and 1.42 for predicting no change", "least_change_taken_as_resolved": "0.95 eV"}}}, "known_limit": "Our DFT code often warns that a k-mesh, which is shifted off Γ, lacks the crystal's symmetry. For 107 bulk crystals with that warning, the HSE06 gaps were within 0.1 eV of VASP's. Its effect on the slabs is untested.", "warnings": ["Nothing tests how far the two crystals would react in time, or whether this interface could be grown. Other faces, endings or oxygen contents can give very different values."], "caution": "Some of these results are doubtful; see the notes after them.", "substrate": {"formula": "Ba3P4", "space_group": "Fdd2", "lattice_lengths_A": [14.824, 18.217, 6.184], "face": "(010)", "cells_in_the_ending": 1, "outer_planes_before_relaxing": "BaP, BaP₂ at 1.5 Å, BaP at 2.9 Å", "on_the_relaxed_bare_face": "each element's outermost atom lies at a depth of 0.0 Å for Ba and 0.1 Å for P", "hse06_gap_eV": 1.07, "r2scan_rvv10_gap_without_spin_orbit_coupling_eV": 0.64, "spin_orbit_coupling_included": true, "bare_ionisation_energy_eV": 3.34, "bare_electron_affinity_eV": 2.27}, "film": {"formula": "CsPbBr3", "space_group": "Pm-3m", "lattice_lengths_A": [5.88, 5.88, 5.88], "face": "(100)", "cells_in_the_ending": 1, "outer_planes_before_relaxing": "PbBr₂, CsBr at 2.9 Å", "on_the_relaxed_bare_face": "each element's outermost atom lies at a depth of 0.0 Å for Br, 0.3 Å for Pb and 3.1 Å for Cs", "note": "The lattice lengths are the unstrained crystal's, and the bare levels the strained film's.", "hse06_gap_eV": 0.8, "r2scan_rvv10_gap_without_spin_orbit_coupling_eV": 1.89, "spin_orbit_coupling_included": true, "bare_ionisation_energy_eV": 5.21, "bare_electron_affinity_eV": 4.41}, "fit": "4 cells of CsPbBr₃(100) on 3 of Ba₃P₄(010), with [011] along [101], in 137.5 Å² and 185 atoms; the film is strained by +4.0% and −4.4% in the plane and +0.4% along its normal", "values": {"valence_offset_eV": -0.36, "conduction_offset_eV": -0.63, "work_of_separation_J_per_m2": 0.87, "shortest_distance_across_A": 2.69, "interface_dipole_eV": 1.51, "alignment": "staggered (type II), with the lower conduction edge in CsPbBr₃ and the higher valence edge in Ba₃P₄"}, "standard_errors": {}, "definitions": {"valence_offset_eV": "The film's valence edge less the substrate's.", "conduction_offset_eV": "The film's conduction edge less the substrate's.", "work_of_separation_J_per_m2": "The energy to part the interface into two relaxed slabs, with the film still strained.", "shortest_distance_across_A": "The shortest distance between an atom of the substrate and one of the film.", "interface_dipole_eV": "How far joining raises the film's levels against the substrate's, from where a common vacuum level puts them."}, "search": ["the learned potential PET-MAD, with D3's dispersion, relaxed 32 placings of 2 pairs of endings, and has a work of separation of 0.86 J/m² for this one", "Ba₃P₄ ends, before relaxing and in one cell of its face, in BaP, BaP₂ at 1.5 Å, BaP at 2.9 Å", "CsPbBr₃ ends, before relaxing and in one cell of its face, in PbBr₂, CsBr at 2.9 Å"], "other_endings": null, "bonding": "shortest distance across 2.69 Å (Pb–P, the film's atom first); contacts within 1.17 times their covalent radii and 0.7 Å of both atoms' shortest: Pb–P 2.2 per nm² at 2.69–2.78 Å, Br–Ba 8.7 per nm² at 3.18–3.53 Å, Pb–Ba 0.7 per nm² at 3.78 Å", "structure": {"cell_A": [[3.092, 7.412, 0.0], [-15.46, 7.412, 0.0], [0.0, 0.0, 57.6]], "symbols": "Ba P P Ba P P Ba Ba P P Ba P P Ba Ba P P Ba P P Ba Ba P P Ba P P Ba Ba P P Ba P P Ba Ba P P Ba P P Ba Ba P P Ba P P Ba Ba P P Ba P P Ba Ba P P Ba P P Ba Ba P P Ba P P Ba Ba P P Ba P P Ba Ba P P Ba P P Ba Ba P P Ba P P Ba Ba P P Ba P P Ba Ba P P Ba P P Ba Cs Br Pb Br Br Cs Br Pb Br Br Cs Br Pb Br Br Cs Br Pb Br Br Cs Br Pb Br Br Cs Br Pb Br Br Cs Br Pb Br Br Cs Br Pb Br Br Cs Br Pb Br Br Cs Br Pb Br Br Cs Br Pb Br Br Cs Br Pb Br Br Cs Br Pb Br Br Cs Br Pb Br Br Cs Br Pb Br Br Cs Br Pb Br Br", "substrate_atoms": 105, "positions_from_the_learned_potential_A": [[-7.52, 11.29, 6.59], [-10.63, 12.48, 6.66], [-12.41, 6.25, 7.99], [-9.23, 7.27, 8.22], [-6.21, 8.54, 7.94], [-7.56, 9.7, 9.34], [-10.7, 10.98, 9.54], [-12.31, 7.35, 11.09], [-9.14, 5.96, 11.2], [-10.86, 12.27, 12.54], [-7.73, 11.12, 12.6], [-4.68, 9.96, 12.66], [-6.05, 8.85, 13.99], [-9.22, 7.49, 14.08], [-10.77, 11.2, 15.68], [-10.69, 5.14, 15.76], [-9.31, 6.26, 17.1], [-6.18, 7.41, 17.16], [-9.31, 8.57, 17.21], [-4.51, 9.68, 18.55], [-7.68, 11.04, 18.63], [-12.31, 14.75, 20.23], [-12.24, 5.98, 20.32], [-7.77, 12.27, 21.65], [-10.82, 11.12, 21.71], [-7.77, 9.96, 21.77], [-9.13, 8.88, 23.11], [-6.27, 7.42, 23.38], [-7.6, 11.28, 24.76], [-10.66, 12.62, 24.81], [-12.35, 6.31, 26.16], [-9.36, 7.21, 27.23], [-6.21, 8.51, 26.51], [-7.62, 9.88, 27.55], [-10.7, 11.2, 27.73], [-13.71, 11.29, 6.59], [-1.36, 5.07, 6.66], [-0.04, 6.25, 7.99], [-12.33, 14.69, 8.22], [-12.39, 8.54, 7.94], [-13.75, 9.7, 9.34], [-1.42, 3.57, 9.54], [0.05, 7.35, 11.09], [-12.23, 13.37, 11.2], [-1.58, 4.86, 12.54], [-13.91, 11.12, 12.6], [-10.86, 9.96, 12.66], [-12.24, 8.85, 13.99], [-15.41, 7.49, 14.08], [-1.49, 3.78, 15.68], [1.68, 5.14, 15.76], [-12.41, 13.67, 17.1], [-12.36, 7.41, 17.16], [-0.04, 1.15, 17.21], [-10.69, 9.68, 18.55], [-13.86, 11.04, 18.63], [-3.04, 7.33, 20.23], [0.13, 5.98, 20.32], [1.51, 4.86, 21.65], [-1.54, 3.71, 21.71], [-13.95, 9.96, 21.77], [0.15, 1.45, 23.1], [-12.22, 7.53, 23.17], [-13.8, 11.27, 24.73], [-1.39, 5.08, 24.93], [0.03, 6.26, 26.22], [0.05, 0.13, 26.14], [-12.27, 8.56, 26.19], [-13.58, 9.74, 27.51], [-1.26, 3.58, 27.91], [-4.43, 3.88, 6.59], [-7.54, 5.07, 6.66], [-6.22, 6.25, 7.99], [-3.05, 7.27, 8.22], [-0.02, 8.54, 7.94], [-4.47, 2.29, 9.34], [-4.51, 10.98, 9.54], [-6.13, 7.35, 11.09], [-2.96, 5.96, 11.2], [-7.77, 4.86, 12.54], [-4.63, 3.71, 12.6], [-1.58, 2.55, 12.66], [-2.96, 1.43, 13.99], [-3.04, 7.49, 14.08], [-7.68, 3.78, 15.68], [-4.51, 5.14, 15.76], [-3.13, 6.26, 17.1], [0.0, 7.41, 17.16], [-3.13, 8.57, 17.21], [-1.42, 2.27, 18.55], [-4.58, 3.63, 18.63], [-9.22, 7.33, 20.23], [-6.05, 5.98, 20.32], [-4.68, 4.86, 21.65], [-7.73, 3.71, 21.71], [-4.68, 2.55, 21.77], [-2.98, 8.88, 23.11], [0.05, 7.46, 23.16], [-4.58, 3.82, 24.84], [-7.59, 5.12, 25.39], [-6.19, 6.26, 26.7], [-3.04, 7.46, 26.11], [0.01, 8.53, 26.09], [-4.27, 2.15, 27.62], [-4.39, 10.64, 28.1], [-3.98, 9.57, 50.36], [-5.55, 5.87, 51.01], [-5.54, 5.88, 48.1], [-4.38, 3.09, 47.92], [-8.24, 4.94, 47.89], [-3.98, 9.58, 45.03], [-5.53, 5.87, 45.03], [-5.53, 5.87, 42.08], [-4.37, 3.09, 42.08], [-8.23, 4.95, 42.08], [-3.98, 9.58, 39.13], [-5.53, 5.87, 39.13], [-5.53, 5.87, 36.17], [-4.37, 3.09, 36.17], [-8.23, 4.95, 36.17], [-3.96, 9.6, 33.84], [-5.77, 6.05, 33.12], [-5.8, 6.04, 30.03], [-5.29, 3.13, 30.78], [-8.83, 5.46, 30.03], [-11.71, 13.28, 50.36], [-13.28, 9.57, 51.01], [-13.27, 9.58, 48.1], [-12.11, 6.79, 47.92], [-0.51, 1.24, 47.89], [-11.71, 13.28, 45.03], [-13.26, 9.58, 45.03], [-13.26, 9.58, 42.08], [-12.1, 6.8, 42.08], [-0.5, 1.24, 42.08], [-11.71, 13.28, 39.13], [-13.26, 9.58, 39.13], [-13.26, 9.58, 36.17], [-12.1, 6.8, 36.17], [-0.5, 1.24, 36.17], [-11.66, 13.1, 33.51], [-13.02, 9.48, 33.25], [-13.62, 8.88, 30.1], [-9.91, 13.08, 30.17], [-0.95, 0.48, 29.31], [-9.39, 7.72, 50.36], [-7.87, 11.43, 51.01], [-7.86, 11.43, 48.1], [-6.7, 8.65, 47.92], [-10.56, 10.5, 47.89], [-9.39, 7.73, 45.03], [-7.85, 11.43, 45.03], [-7.85, 11.43, 42.08], [-6.69, 8.65, 42.08], [-10.55, 10.51, 42.08], [-9.39, 7.73, 39.13], [-7.85, 11.43, 39.13], [-7.85, 11.43, 36.17], [-6.69, 8.65, 36.17], [-10.55, 10.51, 36.17], [-9.5, 7.65, 33.61], [-7.81, 11.4, 33.27], [-7.88, 10.6, 30.22], [-5.5, 8.88, 30.64], [-10.48, 8.88, 30.04], [-1.66, 4.01, 50.36], [-0.14, 7.72, 51.01], [-0.13, 7.73, 48.1], [1.03, 4.94, 47.92], [-2.83, 6.8, 47.89], [-1.66, 4.02, 45.03], [-0.12, 7.73, 45.03], [-0.12, 7.73, 42.08], [1.04, 4.95, 42.08], [-2.82, 6.8, 42.08], [-1.66, 4.02, 39.13], [-0.12, 7.73, 39.13], [-0.12, 7.73, 36.17], [1.04, 4.95, 36.17], [-2.82, 6.8, 36.17], [-1.54, 3.97, 33.6], [-0.14, 7.82, 33.19], [-0.79, 8.07, 29.83], [0.53, 4.17, 30.49], [-3.0, 6.06, 29.12]], "relaxed_positions_A": [[-7.52, 11.29, 6.59], [-10.63, 12.48, 6.66], [-12.41, 6.25, 7.99], [-9.23, 7.27, 8.22], [-6.21, 8.54, 7.94], [-7.56, 9.7, 9.34], [-10.7, 10.98, 9.54], [-12.31, 7.35, 11.09], [-9.14, 5.96, 11.2], [-10.86, 12.27, 12.54], [-7.73, 11.12, 12.6], [-4.68, 9.96, 12.66], [-6.05, 8.85, 13.99], [-9.22, 7.49, 14.08], [-10.77, 11.2, 15.68], [-10.69, 5.14, 15.76], [-9.31, 6.26, 17.1], [-6.18, 7.41, 17.16], [-9.31, 8.57, 17.21], [-4.51, 9.68, 18.55], [-7.68, 11.04, 18.63], [-12.31, 14.75, 20.23], [-12.24, 5.98, 20.32], [-7.77, 12.27, 21.65], [-10.82, 11.12, 21.71], [-7.77, 9.96, 21.77], [-9.14, 8.85, 23.1], [-6.29, 7.41, 23.38], [-7.62, 11.25, 24.76], [-10.65, 12.59, 24.85], [-12.35, 6.31, 26.2], [-9.38, 7.22, 27.17], [-6.2, 8.51, 26.53], [-7.65, 9.87, 27.55], [-10.71, 11.2, 27.73], [-13.71, 11.29, 6.59], [-1.36, 5.07, 6.66], [-0.04, 6.25, 7.99], [-12.33, 14.69, 8.22], [-12.39, 8.54, 7.94], [-13.75, 9.7, 9.34], [-1.42, 3.57, 9.54], [0.05, 7.35, 11.09], [-12.23, 13.37, 11.2], [-1.58, 4.86, 12.54], [-13.91, 11.12, 12.6], [-10.86, 9.96, 12.66], [-12.24, 8.85, 13.99], [-15.41, 7.49, 14.08], [-1.49, 3.78, 15.68], [1.68, 5.14, 15.76], [-12.41, 13.67, 17.1], [-12.36, 7.41, 17.16], [-0.04, 1.15, 17.21], [-10.69, 9.68, 18.55], [-13.86, 11.04, 18.63], [-3.04, 7.33, 20.23], [0.13, 5.98, 20.32], [1.51, 4.86, 21.65], [-1.54, 3.71, 21.71], [-13.95, 9.96, 21.77], [0.13, 1.44, 23.1], [-12.23, 7.51, 23.18], [-13.8, 11.25, 24.72], [-1.37, 5.07, 24.95], [0.03, 6.26, 26.24], [0.07, 0.13, 26.14], [-12.26, 8.59, 26.19], [-13.59, 9.77, 27.51], [-1.25, 3.58, 27.91], [-4.43, 3.88, 6.59], [-7.54, 5.07, 6.66], [-6.22, 6.25, 7.99], [-3.05, 7.27, 8.22], [-0.02, 8.54, 7.94], [-4.47, 2.29, 9.34], [-4.51, 10.98, 9.54], [-6.13, 7.35, 11.09], [-2.96, 5.96, 11.2], [-7.77, 4.86, 12.54], [-4.63, 3.71, 12.6], [-1.58, 2.55, 12.66], [-2.96, 1.43, 13.99], [-3.04, 7.49, 14.08], [-7.68, 3.78, 15.68], [-4.51, 5.14, 15.76], [-3.13, 6.26, 17.1], [0.0, 7.41, 17.16], [-3.13, 8.57, 17.21], [-1.42, 2.27, 18.55], [-4.58, 3.63, 18.63], [-9.22, 7.33, 20.23], [-6.05, 5.98, 20.32], [-4.68, 4.86, 21.65], [-7.73, 3.71, 21.71], [-4.68, 2.55, 21.77], [-3.0, 8.87, 23.11], [0.05, 7.45, 23.15], [-4.58, 3.8, 24.82], [-7.58, 5.09, 25.42], [-6.17, 6.25, 26.69], [-3.02, 7.46, 26.09], [0.02, 8.54, 26.1], [-4.27, 2.19, 27.61], [-4.4, 10.64, 28.11], [-3.97, 9.57, 50.34], [-5.53, 5.87, 50.98], [-5.52, 5.87, 48.08], [-4.36, 3.09, 47.9], [-8.22, 4.94, 47.87], [-3.97, 9.58, 45.01], [-5.51, 5.87, 45.01], [-5.51, 5.87, 42.06], [-4.35, 3.09, 42.06], [-8.22, 4.95, 42.06], [-3.97, 9.58, 39.11], [-5.51, 5.87, 39.11], [-5.51, 5.87, 36.15], [-4.35, 3.09, 36.15], [-8.22, 4.95, 36.15], [-3.95, 9.61, 33.82], [-5.73, 6.04, 33.14], [-5.81, 6.07, 29.94], [-5.3, 3.17, 30.78], [-8.84, 5.48, 30.0], [-11.7, 13.28, 50.34], [-13.26, 9.57, 50.98], [-13.25, 9.58, 48.08], [-12.09, 6.79, 47.9], [-0.49, 1.24, 47.87], [-11.7, 13.28, 45.01], [-13.24, 9.58, 45.01], [-13.24, 9.58, 42.06], [-12.08, 6.8, 42.06], [-0.49, 1.24, 42.06], [-11.7, 13.28, 39.11], [-13.24, 9.58, 39.11], [-13.24, 9.58, 36.15], [-12.08, 6.8, 36.15], [-0.49, 1.24, 36.15], [-11.68, 13.12, 33.48], [-13.01, 9.48, 33.26], [-13.61, 8.89, 30.08], [-9.9, 13.03, 30.21], [-0.94, 0.45, 29.34], [-9.38, 7.72, 50.34], [-7.85, 11.42, 50.98], [-7.84, 11.43, 48.08], [-6.68, 8.65, 47.9], [-10.54, 10.5, 47.87], [-9.38, 7.73, 45.01], [-7.83, 11.43, 45.01], [-7.83, 11.43, 42.06], [-6.67, 8.65, 42.06], [-10.54, 10.5, 42.06], [-9.38, 7.73, 39.11], [-7.83, 11.43, 39.11], [-7.83, 11.43, 36.15], [-6.67, 8.65, 36.15], [-10.54, 10.5, 36.15], [-9.48, 7.65, 33.58], [-7.79, 11.43, 33.28], [-7.89, 10.59, 30.23], [-5.53, 8.89, 30.7], [-10.47, 8.88, 30.09], [-1.65, 4.01, 50.34], [-0.12, 7.72, 50.98], [-0.11, 7.73, 48.08], [1.05, 4.94, 47.9], [-2.81, 6.79, 47.87], [-1.65, 4.02, 45.01], [-0.1, 7.73, 45.01], [-0.1, 7.73, 42.06], [1.06, 4.95, 42.06], [-2.81, 6.8, 42.06], [-1.65, 4.02, 39.11], [-0.1, 7.73, 39.11], [-0.1, 7.73, 36.15], [1.06, 4.95, 36.15], [-2.81, 6.8, 36.15], [-1.56, 3.97, 33.58], [-0.13, 7.83, 33.2], [-0.78, 8.13, 29.82], [0.51, 4.13, 30.55], [-2.98, 6.07, 29.13]], "largest_force_eV_per_A": 0.069}, "notes_on_the_results": {"warnings": ["Alone, the slab of CsPbBr₃ carries a field, by which its bare levels were moved 0.16 eV.", "The joined cell has rearranged, moving an atom of Br in CsPbBr₃ by 1.6 Å, and another search could end elsewhere.", "The crystals have begun to react or mix, and the values include that. These atoms have lost at least half of their shortest bonds to their own crystal, and are bonded to the other: 1 Br of CsPbBr₃ (from Pb to Ba).", "Alone, the slab of CsPbBr₃ has rearranged, moving an atom of Br by 1.2 Å. Its bare levels are that slab's, and the work is measured against it.", "The comparison with measurements had no search of the whole zone, and took every spin–orbit shift from r²SCAN, so it doesn't test how the edges of CsPbBr₃ are found here."], "why_null": "Values of other_endings that aren't known to be sound are left out."}, "run_times": ["structure search with the learned potential PET-MAD and D3 (185 atoms): 240 s on 16 vCPUs (AMD EPYC).", "r²SCAN+rVV10 potentials and edges of a bulk crystal in our DFT code, 2 runs (5 to 14 atoms): 4 to 18 s each on 16 vCPUs (AMD EPYC, Intel Xeon).", "HSE06 band edges of a bulk crystal in our DFT code, 2 runs (5 to 14 atoms): 9 to 19 s each on 16 vCPUs (AMD EPYC).", "r²SCAN+rVV10 relaxation of a slab in our DFT code, 5 runs (80 to 185 atoms): 122 to 1,181 s each on 16 vCPUs (Intel Xeon).", "r²SCAN+rVV10 single point of a slab in our DFT code, 2 runs (185 atoms): 281 to 283 s each on 60 vCPUs (Intel Xeon).", "r²SCAN+rVV10 single point of a slab in our DFT code, 3 runs (80 to 105 atoms): 75 to 154 s each on 16 vCPUs (Intel Xeon).", "HSE06 band edges of Ba₃P₄, at listed points and over the zone, in our DFT code (14 atoms): 31 s on 16 vCPUs (AMD EPYC).", "HSE06 band edges of CsPbBr₃, at listed points and over the zone, in our DFT code (5 atoms): 12 s on 16 vCPUs (Intel Xeon).", "HSE06 band edges of CsPbBr₃ over the zone, without and with spin–orbit coupling, each started from r²SCAN, in our DFT code (5 atoms): 129 s on 16 vCPUs (Intel Xeon)."]}